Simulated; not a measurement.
{"formula": "Fr2CaZn3F12", "space_group": "R-3m", "property": "plasma frequency and Fermi velocity", "method": {"name": "r²SCAN", "program": "The DFT code and BoltzTraP2 26.3.1", "known_error": "In our tests on 28 metals, its plasma frequencies missed the measured ones by 13% in the median and were mostly too high, most of all in the magnets Fe and FeSn, at 1.7 and 2.6 times the measured."}, "notes": ["BoltzTraP2 interpolated the bands from 198 irreducible k-points. The sums over the Fermi surface are at 300 K, without spin–orbit coupling. The plasma frequency is Drude's, unscreened. All electrons are taken to have one mean free path λ, which isn't calculated. Correlations that make electrons heavier are left out.", "These are the figures of the magnetic order that is given, and can change much with that order.", "The remaining notes are on the crystal's structure and ground state.", "Nearly all the compounds of Fr from which the hull is built are copies of like elements' compounds, so a missing competing phase is likelier than usual.", "Without a U, r²SCAN can turn an insulating oxide or halide with moments into a metal.", "r²SCAN can give a metal moments that are too large, or that the real one lacks, and can choose the wrong order."], "caution": "The crystal's structure or ground state is in some doubt; see the notes after the results.", "structure": {"cell": {"a": 7.481, "c": 18.254}, "sites": [["Fr", "6c", 0, 0, 0.3846], ["Ca", "3a", 0, 0, 0], ["Zn", "9d", 0.5, 0, 0.5], ["F", "18h", 0.1273, 0.8727, 0.1746], ["F", "18h", 0.1499, 0.8501, 0.9376]], "relaxed_in": "r²SCAN", "starting_structure": "a guess, made by putting other elements into another crystal's structure, with its cell estimated from like compounds, by learned potentials and a fit to DFT's volumes"}, "values": {"plasma_frequency_eV": 1.22, "rms_fermi_velocity_1e5_m_per_s": 1.83, "resistivity_times_mean_free_path_1e-16_ohm_m2": 65.3, "lowest_plasma_frequency_eV": 0.4, "highest_plasma_frequency_eV": 1.47, "resistivity_times_mean_free_path_along_best_axis_1e-16_ohm_m2": 45.8, "resistivity_times_mean_free_path_along_worst_axis_1e-16_ohm_m2": 443, "spin_polarisation_of_current_percent": -100}, "ground_state": {"method": "r²SCAN", "program": "dft", "energy_above_hull_meV_per_atom": 0, "magnetic_order": "ferromagnetic", "kind_of_order_is_decided_in_this_method": false}, "notes_on_the_results": {"notes": ["The plasma frequency is 1.47 eV in the ab plane and 0.40 along c, with a root mean square of 1.22.", "The resistivity times λ is 45.8 × 10⁻¹⁶ Ω m² in the ab plane and 443 along c, with a harmonic mean of 65.3.", "The mean plasma frequency is 0.01 eV for the majority spin and 1.22 eV for the minority spin, which add in squares. In these sums the two spins have 0.00 and 0.28 states per eV and atom. With one relaxation time, the current's spin polarisation is 100%, in favour of the minority spin.", "The remaining notes are on the crystal's structure and ground state.", "The magnetic order is undecided, since the lowest states are too close to rank with confidence.", "The ground state's Fermi level lies about 0.5 eV below a gap of about 5.7 eV, with 2 holes between them for every 18 atoms."]}, "run_times": {"this_property": ["r²SCAN single point with band energies, 5 runs (18 atoms, 400 k-points, spin-polarised): from 98 s (bands at 85 k-points) to 3.1 min (bands at 320 k-points) on 16 vCPUs (Intel Xeon), summing to 11 min.", "BoltzTraP2, band interpolation and Boltzmann transport, 3 runs (18 atoms): from 3 s (7 bands, 44 irreducible k-points) to 3 s (8 bands, 198 irreducible k-points) on 4 vCPUs (Intel Xeon), summing to 9 s.", "Together these used 3.0 vCPU-hours."]}}